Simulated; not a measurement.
{"material": "Fd-3m LuRh₂(100) on Pbcm TlF(100)", "family": "metals on semiconductors and insulators", "design": {"substrate": "TlF", "film": "LuRh2", "fit": 1}, "method": "One abrupt interface between two stoichiometric slabs in vacuum, at 0 K, with the film strained to the substrate. Indices are on the axes of each space group's standard setting. Each crystal was relaxed beforehand in r²SCAN+rVV10 in VASP. The learned potential PET-MAD ranked its faces and endings, and with D3 chose the arrangement, and but for magnetic metals and some other magnets set the film's thinning and inner displacements and each slab's far face, which DFT holds as they are. r²SCAN+rVV10 in our DFT code (PAW, 480 eV, dipole correction) relaxed up to 6 Å on each side of the interface, and the same atoms of each slab alone, for up to three pairs of endings. The values are those of the pair with the highest work of separation less the cost of its two cuts, which is the potential's less what the bare slabs gain in DFT. Band edges are those of the unstrained bulk crystals in HSE06, plus any spin–orbit shift from r²SCAN in VASP, lined up by the atoms' potentials in each slab's middle, and followed to the interface along any field there.", "check_against_measurements": {"summary": "The barriers were compared with published measurements on 249 pairs, whatever face was measured and with a pair's two barriers related by its measured gap, and were 0.45 eV off for electrons and 0.53 for holes (root mean square), with the largest misses on wide gaps. Their differences between two substrates under one metal beat predicting none, though for electrons only narrowly without the gaps of over 5 eV, but those between two metals on one substrate didn't: they were 0.44 eV off against 0.38, though 70% of those measured at 0.2 eV or more had the right sign. The works were compared with those of 62 pairs, mostly from liquid drops on ceramics or glass and then raised by 28% (the median by which the solid metals' calculated surface energies exceed their liquids' measured surface tensions), and were 0.76 J/m² too high on average, most of all on nitrides, SiC and diamond, and their differences were worse than predicting none (1.04 against 0.54 J/m²). The dipole is unchecked. Where two metals' barriers were calculated to differ by 0.65 eV or more, the measured difference was typically a third of that, so a ranking of metals is the calculation's, and may not hold in real contacts. The 25 electron barriers that were calculated at 0.6 eV or less, with 1.5 eV or more for holes, were 0.5 eV too low on average. About a fifth of the library was added after this comparison: most of its magnets, ordered alloys and semimetals, every crystal of over 24 atoms, and those with Pr, Nd or a noble gas. Eleven electron barriers with those metals, seven of them Cr's, were then 0.77 eV off, or 0.43 without Cr on BN, which was 2.2 eV too low. Three more were stopped unfinished.", "properties": {"electron barrier": {"bar": "missed, with an error in a change of substrate of 0.63 eV, against a bar of 0.40 and 1.31 for predicting no change", "least_change_taken_as_resolved": "0.65 eV"}, "hole barrier": {"bar": "missed, with an error in a change of substrate of 0.80 eV, against a bar of 0.40 and 1.71 for predicting no change", "least_change_taken_as_resolved": "0.8 eV"}}, "failed": {"a barrier's change between two metals on one substrate": "an error of 0.44 eV, against a bar of 0.40 and 0.38 for predicting no change", "work of separation": "an error in a change of 1.04 J/m², against a bar of 0.45 and 0.54 for predicting no change"}}, "known_limit": "Against measurements of liquid metals on crystals with a gap, this method's works of separation did worse than predicting no change. They are those of ideal, clean faces, and can be many times the measured ones, above all on diamond, SiC and nitrides. Where our DFT code holds a lanthanide's 4f shell in the core, it uses pslibrary's PAW files with an added f projector. That projector was set by agreement with VASP, so a repeat in VASP isn't wholly independent.", "warnings": ["The 4f electrons of Lu are held in the core, as for a trivalent atom, by pslibrary's PAW files with an added f projector that was set by agreement with VASP.", "Nothing tests whether the two crystals would react, or whether this interface could be grown. Other faces, endings or oxygen contents can give very different values."], "substrate": {"formula": "TlF", "space_group": "Pbcm", "lattice_lengths_A": [6.046, 5.356, 5.044], "face": "(100)", "cells_in_the_ending": 1, "outer_planes_before_relaxing": "Tl₂, F₂ at 0.8 Å, F₂ at 2.4 Å", "hse06_gap_eV": 3.49, "r2scan_rvv10_gap_without_spin_orbit_coupling_eV": 3.12, "spin_orbit_coupling_included": true, "bare_ionisation_energy_eV": 6.1, "bare_electron_affinity_eV": 2.6}, "film": {"formula": "LuRh2", "space_group": "Fd-3m", "lattice_lengths_A": [7.389, 7.389, 7.389], "face": "(100)", "cells_in_the_ending": 1, "outer_planes_before_relaxing": "Rh, Lu at 0.9 Å, Rh₂ at 1.8 Å, Lu at 2.8 Å", "note": "The lattice lengths are the unstrained crystal's, and the bare levels the strained film's.", "bare_work_function_eV": 4.01}, "fit": "1 cell of LuRh₂(100) on 1 of TlF(100), with [01-1] along [001], in 27.0 Å² and 45 atoms; the film is strained by +2.5% and −3.5% in the plane and +0.9% along its normal", "values": {"electron_barrier_eV": 0.81, "hole_barrier_eV": 2.68, "work_of_separation_J_per_m2": 1.42, "shortest_distance_across_A": 2.1, "interface_dipole_eV": 0.59}, "standard_errors": {}, "definitions": {"electron_barrier_eV": "The substrate's conduction edge less the Fermi level.", "hole_barrier_eV": "The Fermi level less the substrate's valence edge.", "work_of_separation_J_per_m2": "The energy to part the interface into two relaxed slabs, with the film still strained.", "shortest_distance_across_A": "The shortest distance between an atom of the substrate and one of the film.", "interface_dipole_eV": "How far joining raises the film's levels against the substrate's, from where a common vacuum level puts them."}, "search": ["the learned potential PET-MAD, with D3's dispersion, relaxed 30 placings of 3 pairs of endings, and has a work of separation of 1.46 J/m² for this one", "TlF ends, before relaxing and in one cell of its face, in Tl₂, F₂ at 0.8 Å, F₂ at 2.4 Å", "LuRh₂ ends, before relaxing and in one cell of its face, in Rh, Lu at 0.9 Å, Rh₂ at 1.8 Å, Lu at 2.8 Å"], "other_endings": ["in the same DFT with LuRh₂ ending in Lu, Rh₂ at 0.9 Å, Lu at 1.8 Å, Rh₂ at 2.8 Å, which ranks 0.22 J/m² behind: electron barrier 0.61 eV, hole barrier 2.89 eV, dipole +0.21 eV and work of separation 1.12 J/m² (its joined cell's furthest atom, of F, moved 0.80 Å)", "in the same DFT with LuRh₂ ending in Rh₂, Lu at 0.9 Å, Rh₂ at 1.8 Å, Lu at 2.8 Å, which ranks 0.40 J/m² behind: electron barrier 0.81 eV, hole barrier 2.69 eV, dipole +1.04 eV and work of separation 0.94 J/m² (its joined cell's furthest atom, of Tl, moved 0.27 Å)"], "bonding": "shortest distance across 2.10 Å (Lu–F, the film's atom first); contacts within 1.17 times their covalent radii and 0.7 Å of both atoms' shortest: Lu–F 3.7 per nm² at 2.10 Å, Rh–F 3.7 per nm² at 2.29 Å, Rh–Tl 14.8 per nm² at 2.70–2.88 Å", "structure": {"cell_A": [[5.044, 0.0, 0.0], [0.0, 5.356, 0.0], [0.0, 0.0, 43.2]], "symbols": "Tl Tl F F F F Tl Tl Tl Tl F F F F Tl Tl Tl Tl F F F F Tl Tl Rh Lu Rh Rh Lu Rh Rh Lu Rh Rh Lu Rh Rh Lu Rh Rh Lu Rh Rh Lu Rh", "substrate_atoms": 24, "positions_from_the_learned_potential_A": [[1.26, 2.63, 7.05], [3.78, 0.07, 7.04], [1.27, 5.04, 7.81], [3.79, 3.02, 7.81], [3.78, 0.34, 9.47], [1.26, 2.35, 9.47], [3.78, 2.74, 10.23], [1.26, 5.29, 10.23], [1.26, 2.61, 13.14], [3.78, 0.07, 13.14], [1.26, 5.02, 13.89], [3.78, 3.01, 13.89], [3.78, 0.34, 15.57], [1.26, 2.34, 15.57], [3.78, 2.75, 16.32], [1.26, 5.29, 16.32], [1.15, 2.84, 19.09], [3.39, 0.46, 19.75], [1.23, 4.75, 20.53], [3.73, 3.37, 19.54], [3.92, 0.4, 22.47], [1.62, 1.95, 21.41], [4.01, 3.16, 21.99], [1.41, 5.08, 23.14], [1.99, 1.29, 36.16], [1.38, 3.96, 35.57], [3.91, 2.57, 34.71], [3.91, 5.36, 34.72], [1.33, 1.29, 33.71], [0.15, 3.97, 32.89], [2.68, 3.97, 32.89], [3.9, 1.29, 31.92], [1.42, 5.31, 31.0], [1.41, 2.63, 31.0], [3.94, 3.97, 30.09], [2.67, 1.29, 29.13], [0.14, 1.29, 29.15], [1.42, 3.98, 28.19], [3.94, 2.71, 27.34], [3.94, 0.04, 27.17], [1.41, 1.28, 26.42], [0.19, 3.88, 25.47], [2.66, 3.91, 25.46], [3.94, 1.3, 24.46], [1.43, 2.4, 23.6]], "relaxed_positions_A": [[1.26, 2.63, 7.05], [3.78, 0.07, 7.04], [1.27, 5.04, 7.81], [3.79, 3.02, 7.81], [3.78, 0.34, 9.47], [1.26, 2.35, 9.47], [3.78, 2.74, 10.23], [1.26, 5.29, 10.23], [1.26, 2.61, 13.14], [3.78, 0.07, 13.14], [1.26, 5.02, 13.89], [3.78, 3.01, 13.89], [3.78, 0.34, 15.57], [1.26, 2.34, 15.57], [3.78, 2.75, 16.32], [1.26, 5.29, 16.32], [1.16, 2.82, 19.06], [3.41, 0.47, 19.75], [1.17, 4.79, 20.42], [3.68, 3.41, 19.41], [3.94, 0.48, 22.54], [1.67, 2.04, 21.39], [4.05, 3.18, 21.88], [1.43, 5.05, 23.2], [2.01, 1.24, 36.18], [1.4, 3.92, 35.59], [3.93, 2.53, 34.74], [3.93, 5.31, 34.74], [1.34, 1.25, 33.74], [0.17, 3.93, 32.91], [2.7, 3.92, 32.92], [3.91, 1.25, 31.95], [1.43, 5.27, 31.03], [1.43, 2.59, 31.03], [3.95, 3.93, 30.12], [2.67, 1.27, 29.15], [0.16, 1.26, 29.17], [1.43, 3.97, 28.21], [3.95, 2.69, 27.38], [3.96, 0.02, 27.22], [1.43, 1.26, 26.44], [0.21, 3.84, 25.51], [2.68, 3.88, 25.5], [3.95, 1.31, 24.47], [1.44, 2.36, 23.64]], "largest_force_eV_per_A": 0.041}, "run_times": ["structure search with the learned potential PET-MAD and D3 (45 atoms): 146 s on 16 vCPUs (AMD EPYC).", "r²SCAN+rVV10 potentials and edges of a bulk crystal in our DFT code (8 atoms): 4 s on 16 vCPUs (AMD EPYC).", "HSE06 band edges of a bulk crystal in our DFT code (8 atoms): 8 s on 16 vCPUs (AMD EPYC).", "r²SCAN+rVV10 relaxation of a slab in our DFT code, 6 runs (21 to 45 atoms): 50 to 413 s each on 16 vCPUs (AMD EPYC, Intel Xeon).", "r²SCAN+rVV10 single point of a slab in our DFT code, 6 runs (21 to 45 atoms): 22 to 473 s each on 16 vCPUs (AMD EPYC, Intel Xeon).", "r²SCAN+rVV10 relaxation of a slab in our DFT code (24 atoms): 22 s on 16 vCPUs (AMD EPYC).", "r²SCAN+rVV10 single point of a slab in our DFT code (24 atoms): 13 s on 16 vCPUs (AMD EPYC)."]}